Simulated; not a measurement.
{"material": "I4/mmm Ca₂ZnN₂(110) on P6₃mc AlN(10-10)", "family": "junctions of semiconductors and insulators", "design": {"substrate": "AlN", "film": "Ca2ZnN2", "fit": 1}, "method": "One abrupt interface between two stoichiometric slabs in vacuum, at 0 K, with the film strained to the substrate. Each crystal was relaxed beforehand in r²SCAN+rVV10 in VASP. The learned potential PET-MAD ranked its faces and endings, and with D3 chose the arrangement, and but for a ferromagnet set the film's thinning and inner displacements and each slab's far face, which DFT holds as they are. r²SCAN+rVV10 in our DFT code (PAW, 480 eV, dipole correction) relaxed up to 6 Å on each side of the interface, and the same atoms of each slab alone, for up to three pairs of endings. The values are those of the pair with the highest work of separation less what its two cuts cost in the potential. Band edges are those of the unstrained bulk crystals in HSE06, plus any spin–orbit shift from r²SCAN in VASP, lined up by the atoms' potentials in each slab's middle, and followed to the interface along any field there.", "check_against_measurements": {"summary": "The valence offsets were compared with published measurements on 103 pairs, whatever face was measured, and the conduction offsets on 40, many of them derived from measured gaps. They were 0.91 and 0.93 eV off (root mean square). Half of the valence offsets were within 0.38 eV, but 19 missed by over 1 eV, and the worst by 3.9 eV. Sorted afterwards, those with a face that is said to be made neutral by a partly filled plane, or with a warning of a field, did no better than predicting no change, and those with a gap of over 6 eV were about 1.2 eV off. The work and the dipole are unchecked. About a fifth of the library was added after this comparison: most of its magnets, ordered alloys and semimetals, every crystal of over 24 atoms, and those with Pr, Nd or a noble gas.", "properties": {"valence offset": {"bar": "missed, with a mean error in a change of 0.92 eV, against a bar of 0.35 and 1.76 for predicting no change", "least_change_taken_as_resolved": "0.95 eV"}, "conduction offset": {"bar": "missed, with a mean error in a change of 0.70 eV, against a bar of 0.35 and 1.42 for predicting no change", "least_change_taken_as_resolved": "0.95 eV"}}}, "known_limit": "Our DFT code often warns that a k-mesh, which is shifted off Γ, lacks the crystal's symmetry. For 107 bulk crystals with that warning, the HSE06 gaps were within 0.1 eV of VASP's. Its effect on the slabs is untested.", "warnings": ["Nothing tests whether the two crystals would react, or whether this interface could be grown. Other faces, endings or oxygen contents can give very different values."], "substrate": {"formula": "AlN", "space_group": "P6_3mc", "lattice_lengths_A": [3.102, 3.102, 4.972], "face": "(10-10)", "cells_in_the_ending": 1, "outer_planes_before_relaxing": "AlN, AlN at 0.9 Å, AlN at 2.7 Å", "hse06_gap_eV": 5.64, "spin_orbit_coupling_included": false, "bare_ionisation_energy_eV": 6.85, "bare_electron_affinity_eV": 1.21}, "film": {"formula": "Ca2ZnN2", "space_group": "I4/mmm", "lattice_lengths_A": [3.563, 3.563, 12.53], "face": "(110)", "cells_in_the_ending": 1, "outer_planes_before_relaxing": "Ca₂ZnN₂, Ca₂ZnN₂ at 2.5 Å", "hse06_gap_eV": 1.6, "spin_orbit_coupling_included": true, "bare_ionisation_energy_eV": 4.1, "bare_electron_affinity_eV": 2.5}, "fit": "2 cells of Ca₂ZnN₂(110) on 4 of AlN(10-10), with [1-10] along [0001], in 61.7 Å² and 202 atoms; the film is strained by −1.0% and −1.3% in the plane and +0.8% along its normal", "values": {"valence_offset_eV": 0.46, "conduction_offset_eV": -3.58, "work_of_separation_J_per_m2": 1.36, "shortest_distance_across_A": 2.12, "interface_dipole_eV": -2.29, "alignment": "straddling (type I), with the lower conduction edge in Ca₂ZnN₂ and the higher valence edge in Ca₂ZnN₂"}, "standard_errors": {}, "definitions": {"valence_offset_eV": "The film's valence edge less the substrate's.", "conduction_offset_eV": "The film's conduction edge less the substrate's.", "work_of_separation_J_per_m2": "The energy to part the interface into two relaxed slabs, with the film still strained.", "shortest_distance_across_A": "The shortest distance between an atom of the substrate and one of the film.", "interface_dipole_eV": "How far joining raises the film's levels against the substrate's, from where a common vacuum level puts them."}, "search": ["the learned potential PET-MAD, with D3's dispersion, relaxed 32 placings, and has a work of separation of 1.58 J/m² for this one", "AlN ends, before relaxing and in one cell of its face, in AlN, AlN at 0.9 Å, AlN at 2.7 Å", "Ca₂ZnN₂ ends, before relaxing and in one cell of its face, in Ca₂ZnN₂, Ca₂ZnN₂ at 2.5 Å"], "other_endings": [], "bonding": "shortest distance across 2.12 Å (N–Al, the film's atom first); contacts within 1.17 times their covalent radii and 0.7 Å of both atoms' shortest: N–Al 6.5 per nm² at 2.12–2.16 Å, Ca–N 6.5 per nm² at 2.34–2.40 Å, Ca–Al 3.2 per nm² at 2.75 Å, Zn–Al 6.5 per nm² at 2.76–2.80 Å", "structure": {"cell_A": [[0.0, 4.972, 0.0], [-12.406, 0.0, 0.0], [0.0, 0.0, 53.76]], "symbols": "Al N Al N Al N Al N Al N Al N Al N Al N Al N Al N Al N Al N Al N Al N Al N Al N Al N Al N Al N Al N Al N Al N Al N Al N Al N Al N Al N Al N Al N Al N Al N Al N Al N Al N Al N Al N Al N Al N Al N Al N Al N Al N Al N Al N Al N Al N Al N Al N Al N Al N Al N Al N Al N Al N Al N Al N Ca Ca Zn N N Ca Ca Zn N N Ca Ca Zn N N Ca Ca Zn N N Ca Ca Zn N N Ca Ca Zn N N Ca Ca Zn N N Ca Ca Zn N N Ca Ca Zn N N Ca Ca Zn N N Ca Ca Zn N N Ca Ca Zn N N Ca Ca Zn N N Ca Ca Zn N N Ca Ca Zn N N Ca Ca Zn N N Ca Ca Zn N N Ca Ca Zn N N", "substrate_atoms": 112, "positions_from_the_learned_potential_A": [[-6.21, 4.84, 7.43], [-6.2, 3.09, 7.23], [-7.75, 2.5, 8.0], [-7.76, 0.6, 8.06], [-7.76, 4.95, 9.91], [-7.76, 3.06, 9.87], [-9.31, 2.49, 10.76], [-9.31, 0.59, 10.76], [-6.2, 4.96, 12.55], [-6.2, 3.07, 12.55], [-7.75, 2.48, 13.45], [-7.75, 0.58, 13.45], [-7.75, 4.96, 15.24], [-7.75, 3.07, 15.24], [-9.3, 2.48, 16.14], [-9.3, 0.58, 16.14], [-6.2, 4.96, 17.93], [-6.2, 3.07, 17.93], [-7.75, 2.48, 18.82], [-7.75, 0.58, 18.82], [-7.76, 4.94, 20.61], [-7.74, 3.04, 20.62], [-9.3, 2.47, 21.5], [-9.31, 0.59, 21.46], [-6.2, 4.76, 23.27], [-6.2, 2.86, 23.41], [-7.8, 2.15, 24.18], [-7.75, 0.35, 24.06], [-3.1, 4.84, 7.43], [-3.1, 3.09, 7.23], [-4.65, 2.5, 8.0], [-4.65, 0.6, 8.06], [-4.65, 4.95, 9.91], [-4.65, 3.06, 9.87], [-6.2, 2.49, 10.76], [-6.2, 0.59, 10.76], [-3.1, 4.96, 12.55], [-3.1, 3.07, 12.55], [-4.65, 2.48, 13.45], [-4.65, 0.58, 13.45], [-4.65, 4.96, 15.24], [-4.65, 3.07, 15.24], [-6.2, 2.48, 16.14], [-6.2, 0.58, 16.14], [-3.1, 4.96, 17.93], [-3.1, 3.07, 17.93], [-4.65, 2.48, 18.82], [-4.65, 0.58, 18.82], [-4.65, 4.94, 20.61], [-4.67, 3.04, 20.62], [-6.2, 2.39, 21.54], [-6.2, 0.5, 21.48], [-3.06, 0.02, 23.25], [-3.16, 3.08, 23.29], [-4.61, 2.15, 24.18], [-4.65, 0.34, 24.06], [-0.0, 4.84, 7.43], [-0.0, 3.09, 7.23], [-1.55, 2.5, 8.0], [-1.55, 0.6, 8.06], [-1.55, 4.95, 9.91], [-1.55, 3.06, 9.87], [-3.1, 2.49, 10.76], [-3.1, 0.59, 10.76], [-0.0, 4.96, 12.55], [-0.0, 3.07, 12.55], [-1.55, 2.48, 13.45], [-1.55, 0.58, 13.45], [-1.55, 4.96, 15.24], [-1.55, 3.07, 15.24], [-3.1, 2.48, 16.14], [-3.1, 0.58, 16.14], [-0.0, 4.96, 17.93], [-0.0, 3.07, 17.93], [-1.55, 2.48, 18.82], [-1.55, 0.58, 18.82], [-1.53, 0.02, 20.61], [-1.55, 3.1, 20.61], [-3.1, 2.47, 21.5], [-3.09, 0.59, 21.46], [-12.4, 0.25, 23.34], [-12.4, 3.3, 23.31], [-1.57, 2.73, 24.15], [-1.58, 0.85, 24.12], [-9.31, 4.84, 7.43], [-9.31, 3.09, 7.23], [-10.86, 2.5, 8.0], [-10.86, 0.6, 8.06], [-10.86, 4.95, 9.91], [-10.86, 3.06, 9.87], [-0.0, 2.49, 10.76], [-0.0, 0.59, 10.76], [-9.3, 4.96, 12.55], [-9.3, 3.07, 12.55], [-10.86, 2.48, 13.45], [-10.86, 0.58, 13.45], [-10.86, 4.96, 15.24], [-10.86, 3.07, 15.24], [-12.41, 2.48, 16.14], [-12.41, 0.58, 16.14], [-9.3, 4.96, 17.93], [-9.3, 3.07, 17.93], [-10.86, 2.48, 18.82], [-10.86, 0.58, 18.82], [-10.87, 0.02, 20.61], [-10.85, 3.1, 20.61], [-12.41, 2.56, 21.52], [-12.41, 0.67, 21.48], [-9.34, 0.02, 23.25], [-9.24, 3.08, 23.29], [-10.83, 2.73, 24.15], [-10.83, 0.85, 24.12], [-2.07, 1.55, 46.43], [-4.13, 4.03, 46.43], [-6.21, 1.55, 46.53], [-4.39, 1.55, 46.42], [-1.82, 4.03, 46.43], [-2.01, 4.03, 43.94], [-4.19, 1.55, 43.94], [-6.2, 4.03, 43.97], [-4.39, 4.03, 43.96], [-1.82, 1.55, 43.97], [-2.02, 1.56, 41.43], [-4.17, 4.02, 41.43], [-6.2, 1.54, 41.43], [-4.39, 1.56, 41.43], [-1.81, 4.02, 41.43], [-2.02, 4.04, 38.89], [-4.17, 1.53, 38.89], [-6.2, 4.03, 38.89], [-4.39, 4.05, 38.89], [-1.81, 1.53, 38.89], [-2.02, 1.56, 36.35], [-4.17, 4.02, 36.35], [-6.2, 1.54, 36.35], [-4.39, 1.56, 36.35], [-1.81, 4.02, 36.35], [-2.02, 4.04, 33.81], [-4.17, 1.53, 33.81], [-6.2, 4.03, 33.81], [-4.39, 4.05, 33.81], [-1.81, 1.53, 33.81], [-2.02, 1.56, 31.27], [-4.17, 4.02, 31.27], [-6.2, 1.54, 31.27], [-4.39, 1.56, 31.27], [-1.81, 4.02, 31.27], [-2.02, 3.94, 28.79], [-4.2, 1.63, 28.79], [-6.2, 4.13, 28.68], [-4.37, 4.17, 28.71], [-1.81, 1.43, 28.79], [-2.08, 1.25, 26.4], [-4.12, 4.25, 26.17], [-6.2, 1.83, 26.39], [-4.41, 1.98, 26.22], [-1.79, 3.52, 26.06], [-8.28, 4.03, 46.43], [-10.34, 1.55, 46.43], [-0.0, 4.03, 46.53], [-10.6, 4.03, 46.42], [-8.02, 1.54, 46.43], [-8.21, 1.55, 43.94], [-10.39, 4.03, 43.94], [-0.0, 1.55, 43.97], [-10.59, 1.55, 43.96], [-8.02, 4.03, 43.97], [-8.22, 4.04, 41.43], [-10.38, 1.53, 41.43], [-12.4, 4.03, 41.43], [-10.59, 4.05, 41.43], [-8.01, 1.53, 41.43], [-8.22, 1.56, 38.89], [-10.38, 4.02, 38.89], [-12.4, 1.54, 38.89], [-10.59, 1.56, 38.89], [-8.01, 4.02, 38.89], [-8.22, 4.04, 36.35], [-10.38, 1.53, 36.35], [-12.4, 4.03, 36.35], [-10.59, 4.05, 36.35], [-8.01, 1.53, 36.35], [-8.22, 1.56, 33.81], [-10.38, 4.02, 33.81], [-12.4, 1.54, 33.81], [-10.59, 1.56, 33.81], [-8.01, 4.02, 33.81], [-8.22, 4.04, 31.27], [-10.38, 1.53, 31.27], [-12.4, 4.03, 31.27], [-10.59, 4.05, 31.27], [-8.01, 1.53, 31.27], [-8.2, 1.63, 28.79], [-10.38, 3.94, 28.8], [-12.4, 1.46, 28.79], [-10.59, 1.43, 28.79], [-8.03, 4.17, 28.71], [-8.28, 4.25, 26.17], [-10.32, 1.25, 26.39], [-12.4, 3.72, 26.2], [-10.61, 3.52, 26.06], [-7.99, 1.98, 26.21]], "relaxed_positions_A": [[-6.21, 4.84, 7.43], [-6.2, 3.09, 7.23], [-7.75, 2.5, 8.0], [-7.76, 0.6, 8.06], [-7.76, 4.95, 9.91], [-7.76, 3.06, 9.87], [-9.31, 2.49, 10.76], [-9.31, 0.59, 10.76], [-6.2, 4.96, 12.55], [-6.2, 3.07, 12.55], [-7.75, 2.48, 13.45], [-7.75, 0.58, 13.45], [-7.75, 4.96, 15.24], [-7.75, 3.07, 15.24], [-9.3, 2.48, 16.14], [-9.3, 0.58, 16.14], [-6.2, 4.96, 17.93], [-6.2, 3.07, 17.93], [-7.75, 2.48, 18.82], [-7.75, 0.58, 18.82], [-7.75, 4.94, 20.61], [-7.74, 3.04, 20.63], [-9.3, 2.47, 21.5], [-9.31, 0.58, 21.47], [-6.2, 4.77, 23.28], [-6.2, 2.86, 23.42], [-7.79, 2.14, 24.17], [-7.75, 0.34, 24.08], [-3.1, 4.84, 7.43], [-3.1, 3.09, 7.23], [-4.65, 2.5, 8.0], [-4.65, 0.6, 8.06], [-4.65, 4.95, 9.91], [-4.65, 3.06, 9.87], [-6.2, 2.49, 10.76], [-6.2, 0.59, 10.76], [-3.1, 4.96, 12.55], [-3.1, 3.07, 12.55], [-4.65, 2.48, 13.45], [-4.65, 0.58, 13.45], [-4.65, 4.96, 15.24], [-4.65, 3.07, 15.24], [-6.2, 2.48, 16.14], [-6.2, 0.58, 16.14], [-3.1, 4.96, 17.93], [-3.1, 3.07, 17.93], [-4.65, 2.48, 18.82], [-4.65, 0.58, 18.82], [-4.65, 4.94, 20.61], [-4.67, 3.04, 20.63], [-6.2, 2.38, 21.54], [-6.2, 0.5, 21.49], [-3.07, 0.01, 23.26], [-3.16, 3.08, 23.31], [-4.61, 2.14, 24.17], [-4.66, 0.34, 24.08], [-0.0, 4.84, 7.43], [-0.0, 3.09, 7.23], [-1.55, 2.5, 8.0], [-1.55, 0.6, 8.06], [-1.55, 4.95, 9.91], [-1.55, 3.06, 9.87], [-3.1, 2.49, 10.76], [-3.1, 0.59, 10.76], [0.0, 4.96, 12.55], [0.0, 3.07, 12.55], [-1.55, 2.48, 13.45], [-1.55, 0.58, 13.45], [-1.55, 4.96, 15.24], [-1.55, 3.07, 15.24], [-3.1, 2.48, 16.14], [-3.1, 0.58, 16.14], [0.0, 4.96, 17.93], [0.0, 3.07, 17.93], [-1.55, 2.48, 18.82], [-1.55, 0.58, 18.82], [-1.54, 0.02, 20.61], [-1.55, 3.1, 20.62], [-3.1, 2.47, 21.5], [-3.1, 0.58, 21.47], [-12.41, 0.24, 23.35], [-12.41, 3.29, 23.32], [-1.57, 2.7, 24.13], [-1.57, 0.84, 24.14], [-9.31, 4.84, 7.43], [-9.31, 3.09, 7.23], [-10.86, 2.5, 8.0], [-10.86, 0.6, 8.06], [-10.86, 4.95, 9.91], [-10.86, 3.06, 9.87], [-0.0, 2.49, 10.76], [-0.0, 0.59, 10.76], [-9.3, 4.96, 12.55], [-9.3, 3.07, 12.55], [-10.86, 2.48, 13.45], [-10.86, 0.58, 13.45], [-10.86, 4.96, 15.24], [-10.86, 3.07, 15.24], [-12.41, 2.48, 16.14], [-12.41, 0.58, 16.14], [-9.3, 4.96, 17.93], [-9.3, 3.07, 17.93], [-10.86, 2.48, 18.82], [-10.86, 0.58, 18.82], [-10.87, 0.02, 20.61], [-10.85, 3.1, 20.62], [-12.41, 2.55, 21.52], [-12.41, 0.66, 21.5], [-9.34, 0.01, 23.26], [-9.25, 3.08, 23.31], [-10.84, 2.7, 24.13], [-10.83, 0.84, 24.14], [-2.08, 1.52, 46.46], [-4.14, 4.01, 46.46], [-6.21, 1.52, 46.56], [-4.39, 1.52, 46.46], [-1.82, 4.0, 46.46], [-2.01, 4.01, 43.98], [-4.19, 1.52, 43.98], [-6.21, 4.01, 44.0], [-4.39, 4.01, 44.0], [-1.82, 1.52, 44.0], [-2.02, 1.53, 41.47], [-4.18, 3.99, 41.47], [-6.2, 1.52, 41.47], [-4.39, 1.53, 41.46], [-1.81, 3.99, 41.47], [-2.02, 4.02, 38.93], [-4.18, 1.51, 38.93], [-6.2, 4.0, 38.93], [-4.39, 4.02, 38.92], [-1.81, 1.51, 38.93], [-2.02, 1.53, 36.39], [-4.18, 3.99, 36.39], [-6.2, 1.52, 36.39], [-4.39, 1.53, 36.38], [-1.81, 3.99, 36.39], [-2.02, 4.02, 33.85], [-4.18, 1.51, 33.85], [-6.2, 4.0, 33.85], [-4.39, 4.02, 33.84], [-1.81, 1.51, 33.85], [-2.02, 1.53, 31.31], [-4.18, 3.99, 31.31], [-6.2, 1.52, 31.31], [-4.39, 1.53, 31.3], [-1.81, 3.99, 31.31], [-2.02, 3.9, 28.78], [-4.2, 1.6, 28.78], [-6.2, 4.11, 28.74], [-4.38, 4.14, 28.77], [-1.81, 1.4, 28.83], [-2.05, 1.23, 26.4], [-4.15, 4.24, 26.16], [-6.2, 1.79, 26.39], [-4.4, 1.96, 26.28], [-1.79, 3.51, 26.13], [-8.28, 4.01, 46.46], [-10.34, 1.52, 46.46], [-0.01, 4.01, 46.56], [-10.6, 4.01, 46.46], [-8.03, 1.52, 46.46], [-8.22, 1.52, 43.98], [-10.4, 4.01, 43.98], [-0.0, 1.52, 44.0], [-10.59, 1.52, 44.0], [-8.02, 4.01, 44.0], [-8.23, 4.02, 41.47], [-10.38, 1.51, 41.47], [-12.41, 4.0, 41.47], [-10.59, 4.02, 41.46], [-8.02, 1.51, 41.47], [-8.23, 1.53, 38.93], [-10.38, 3.99, 38.93], [-12.41, 1.52, 38.93], [-10.59, 1.53, 38.92], [-8.02, 3.99, 38.93], [-8.23, 4.02, 36.39], [-10.38, 1.51, 36.39], [-12.41, 4.0, 36.39], [-10.59, 4.02, 36.38], [-8.02, 1.51, 36.39], [-8.23, 1.53, 33.85], [-10.38, 3.99, 33.85], [-12.41, 1.52, 33.85], [-10.59, 1.53, 33.84], [-8.02, 3.99, 33.85], [-8.23, 4.02, 31.31], [-10.38, 1.51, 31.31], [-12.41, 4.0, 31.31], [-10.59, 4.02, 31.3], [-8.02, 1.51, 31.31], [-8.2, 1.6, 28.78], [-10.38, 3.9, 28.78], [-12.4, 1.42, 28.82], [-10.59, 1.4, 28.83], [-8.02, 4.14, 28.77], [-8.25, 4.24, 26.16], [-10.35, 1.23, 26.4], [-12.4, 3.74, 26.21], [-10.61, 3.51, 26.13], [-8.0, 1.96, 26.28]], "largest_force_eV_per_A": 0.022}, "run_times": ["structure search with the learned potential PET-MAD and D3 (202 atoms): 468 s on 16 vCPUs (AMD EPYC).", "r²SCAN+rVV10 potentials and edges of a bulk crystal in our DFT code, 2 runs (4 to 5 atoms): 4 to 7 s each on 16 vCPUs (AMD EPYC, Intel Xeon).", "HSE06 band edges of a bulk crystal in our DFT code, 2 runs (4 to 5 atoms): 6 to 8 s each on 16 vCPUs (AMD EPYC, Intel Xeon).", "r²SCAN+rVV10 relaxation of a slab in our DFT code, 3 runs (90 to 202 atoms): 53 to 567 s each on 16 vCPUs (AMD EPYC, Intel Xeon).", "r²SCAN+rVV10 single point of a slab in our DFT code, 3 runs (90 to 202 atoms): 23 to 137 s each on 16 vCPUs (AMD EPYC)."]}